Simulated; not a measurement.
{"series": "Paramagnetic Ga on a site of a group-IV crystal, at the charge 0, with S = 1/2", "what_changes": "the host or the site, and with them perhaps the atom that holds the spin", "about": "These values are gathered from the members' own records, and the series may have further members that aren't given here. A pair of members is compared in the methods that have both. The methods disagree on it if two put it in opposite orders, each by more than any stated margin, and it's otherwise too close to tell if one is within that margin. Signs are counted likewise. A percentage is null where the mean size is within the margin. Agreement between methods doesn't show that they're right.", "quantities": [{"quantity": "the isotropic hyperfine coupling of ⁶⁹Ga, in MHz", "methods_and_checks": ["These are calculated by DFT in VASP, in HSE06, a dielectric-dependent PBE0, r²SCAN and PBEsol, all at HSE06's static structure, with no spin–orbit coupling. Even in the hybrids, a small isotropic part can be off by tens of per cent or more for that reason, as each record's tests on radicals show. Each cell has one k-point. For the same spin density a coupling goes as 1/S. Against measured couplings, HSE06's median error in size was 7% for nuclei other than transition-metal guests' own, which passed our check, and 39% for those, which missed it: d³ and d⁵ ions were too small, and the d⁷ and d⁸ ions of Co, Ni and Cu too large."], "members": [{"member": "Ga_C(0) in diamond", "HSE06": -155.0, "DD-PBE0": -130.0, "r²SCAN": -109.0}, {"member": "Ga_Si(0) in 3C-SiC", "note": "its own record has a further note", "HSE06": -153.0, "DD-PBE0": -116.0, "r²SCAN": -99.1, "PBEsol": -41.9}, {"member": "Ga_Si(0) in 4H-SiC", "note": "on the hexagonal site of Si", "HSE06": -127.0, "DD-PBE0": -92.0, "r²SCAN": -74.5, "PBEsol": -35.5}]}, {"quantity": "the net spin in the space that is nearer to the guest than to any other atom, in electrons", "methods_and_checks": ["These are calculated by DFT in VASP, in HSE06, a dielectric-dependent PBE0, r²SCAN and PBEsol, all at HSE06's static structure, with no spin–orbit coupling. Even in the hybrids, a small isotropic part can be off by tens of per cent or more for that reason, as each record's tests on radicals show. Each cell has one k-point. For the same spin density a coupling goes as 1/S. Against measured couplings, HSE06's median error in size was 7% for nuclei other than transition-metal guests' own, which passed our check, and 39% for those, which missed it: d³ and d⁵ ions were too small, and the d⁷ and d⁸ ions of Co, Ni and Cu too large."], "members": [{"member": "Ga_C(0) in diamond", "HSE06": 0.078, "DD-PBE0": 0.076, "r²SCAN": 0.066, "PBEsol": 0.067}, {"member": "Ga_Si(0) in 3C-SiC", "note": "its own record has a further note", "HSE06": 0.039, "DD-PBE0": 0.035, "r²SCAN": 0.028, "PBEsol": 0.027}, {"member": "Ga_Si(0) in 4H-SiC", "note": "on the hexagonal site of Si", "HSE06": 0.029, "DD-PBE0": 0.025, "r²SCAN": 0.021, "PBEsol": 0.02}], "agreement": {"margin": 0.02, "all methods": {"on_each_member's_sign": {"agree": 2, "disagree": 0, "too_close_to_tell": 1}, "on_each_pair's_order": {"agree": 2, "disagree": 0, "too_close_to_tell": 1}}, "DD-PBE0 against HSE06": {"on_each_member's_sign": {"agree": 3, "disagree": 0}, "on_each_pair's_order": {"agree": 2, "disagree": 0, "too_close_to_tell": 1}, "mean_difference": -0.00333, "mean_absolute_difference_as_percent_of_the_mean_size": 6.8, "mean_absolute_difference_in_changes_between_members_as_percent_of_their_mean_size": 4.1}, "r²SCAN against HSE06": {"on_each_member's_sign": {"agree": 3, "disagree": 0}, "on_each_pair's_order": {"agree": 2, "disagree": 0, "too_close_to_tell": 1}, "mean_difference": -0.0103, "mean_absolute_difference_as_percent_of_the_mean_size": 21.2, "mean_absolute_difference_in_changes_between_members_as_percent_of_their_mean_size": 8.2}, "PBEsol against HSE06": {"on_each_member's_sign": {"agree": 2, "disagree": 0, "too_close_to_tell": 1}, "on_each_pair's_order": {"agree": 2, "disagree": 0, "too_close_to_tell": 1}, "mean_difference": -0.0107, "mean_absolute_difference_as_percent_of_the_mean_size": 21.9, "mean_absolute_difference_in_changes_between_members_as_percent_of_their_mean_size": 6.1}}}]}